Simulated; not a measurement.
{"material": "F-43m CdSe(100) on P4/nmm NdSF(001)", "family": "junctions of semiconductors and insulators", "design": {"substrate": "NdSF", "film": "CdSe F-43m", "fit": 1}, "method": "One abrupt interface between two stoichiometric slabs in vacuum, at 0 K, with the film strained to the substrate. Indices are on the axes of each space group's standard setting. Each crystal was relaxed beforehand in r²SCAN+rVV10 in VASP. The learned potential PET-MAD ranked its faces and endings, and with D3 chose the arrangement, and but for magnetic metals and some other magnets set the film's thinning and inner displacements and each slab's far face, which DFT holds as they are. r²SCAN+rVV10 in our DFT code (PAW, 480 eV, dipole correction) relaxed up to 6 Å on each side of the interface, and the same atoms of each slab alone, for up to three pairs of endings. The values are those of the pair with the highest work of separation less the cost of its two cuts, which is the potential's less what the bare slabs gain in DFT. Band edges are those of the unstrained bulk crystals in HSE06, plus any spin–orbit shift from r²SCAN in VASP, lined up by the atoms' potentials in each slab's middle, and followed to the interface along any field there.", "check_against_measurements": {"summary": "The valence offsets were compared with published measurements on 103 pairs, whatever face was measured, and the conduction offsets on 40, many of them derived from measured gaps. They were 0.91 and 0.93 eV off (root mean square). Half of the valence offsets were within 0.38 eV, but 19 missed by over 1 eV, and the worst by 3.9 eV. Sorted afterwards, those with a face that is said to be made neutral by a partly filled plane, or with a warning of a field, did no better than predicting no change, and those with a gap of over 6 eV were about 1.2 eV off. The work and the dipole are unchecked. About a fifth of the library was added after this comparison: most of its magnets, ordered alloys and semimetals, every crystal of over 24 atoms, and those with Pr, Nd or a noble gas.", "properties": {"valence offset": {"bar": "missed, with a mean error in a change of 0.92 eV, against a bar of 0.35 and 1.76 for predicting no change", "least_change_taken_as_resolved": "0.95 eV"}, "conduction offset": {"bar": "missed, with a mean error in a change of 0.70 eV, against a bar of 0.35 and 1.42 for predicting no change", "least_change_taken_as_resolved": "0.95 eV"}}}, "known_limit": "Our DFT code often warns that a k-mesh, which is shifted off Γ, lacks the crystal's symmetry. For 107 bulk crystals with that warning, the HSE06 gaps were within 0.1 eV of VASP's. Its effect on the slabs is untested.", "warnings": ["The 4f electrons of Nd are held in the core, as for a trivalent atom, by pslibrary's PAW files with an added f projector that was set by agreement with VASP.", "In real NdSF, 4f levels can lie inside this gap, which may then be narrower, and neither code has them.", "Nothing tests how far the two crystals would react in time, or whether this interface could be grown. Other faces, endings or oxygen contents can give very different values."], "caution": "Some of these results are doubtful; see the notes after them.", "substrate": {"formula": "NdSF", "space_group": "P4/nmm", "lattice_lengths_A": [3.932, 3.932, 6.899], "face": "(001)", "cells_in_the_ending": 1, "outer_planes_before_relaxing": "S, Nd at 0.9 Å, F₂ at 2.4 Å", "on_the_relaxed_bare_face": "each element's outermost atom lies at a depth of 0.0 Å for S, 0.9 Å for Nd and 2.5 Å for F", "hse06_gap_eV": 2.05, "r2scan_rvv10_gap_without_spin_orbit_coupling_eV": 1.61, "spin_orbit_coupling_included": true, "bare_ionisation_energy_eV": 6.93, "bare_electron_affinity_eV": 4.88}, "film": {"formula": "CdSe", "space_group": "F-43m", "lattice_lengths_A": [6.111, 6.111, 6.111], "face": "(100)", "cells_in_the_ending": 2, "outer_planes_before_relaxing": "Cd, Se₂ at 1.5 Å", "on_the_relaxed_bare_face": "each element's outermost atom lies at a depth of 0.0 Å for Cd and 0.1 Å for Se", "note": "The lattice lengths are the unstrained crystal's, and the bare levels the strained film's.", "hse06_gap_eV": 1.39, "r2scan_rvv10_gap_without_spin_orbit_coupling_eV": 1.01, "spin_orbit_coupling_included": true, "bare_ionisation_energy_eV": 5.89, "bare_electron_affinity_eV": 4.5}, "fit": "4 cells of CdSe(100) on 5 of NdSF(001), with [01-1] along [120], in 77.3 Å² and 154 atoms; the film is strained by +1.7% and +1.7% in the plane and −2.5% along its normal", "values": {"valence_offset_eV": 1.46, "conduction_offset_eV": 0.8, "work_of_separation_J_per_m2": 0.34, "shortest_distance_across_A": 2.76, "interface_dipole_eV": 0.42, "alignment": "staggered (type II), with the lower conduction edge in NdSF and the higher valence edge in CdSe"}, "standard_errors": {}, "definitions": {"valence_offset_eV": "The film's valence edge less the substrate's.", "conduction_offset_eV": "The film's conduction edge less the substrate's.", "work_of_separation_J_per_m2": "The energy to part the interface into two relaxed slabs, with the film still strained.", "shortest_distance_across_A": "The shortest distance between an atom of the substrate and one of the film.", "interface_dipole_eV": "How far joining raises the film's levels against the substrate's, from where a common vacuum level puts them."}, "search": ["the learned potential PET-MAD, with D3's dispersion, relaxed 32 placings of 2 pairs of endings, and has a work of separation of 0.37 J/m² for this one", "NdSF ends, before relaxing and in one cell of its face, in S, Nd at 0.9 Å, F₂ at 2.4 Å", "CdSe(100) is made neutral by a partly filled outer plane, and ends, before relaxing and in 2 cells of its face, in Cd, Se₂ at 1.5 Å", "the potential has no spin, and was given La in place of Nd"], "other_endings": ["in the same DFT with CdSe ending in Se, Cd₂ at 1.5 Å, which ranks 0.22 J/m² behind: valence offset +0.82 eV, conduction offset +0.15 eV, dipole −0.40 eV and work of separation 0.40 J/m², with a bare ionisation energy of 5.71 eV for CdSe and Cd–S nearest across (its joined cell's furthest atom, of Cd, moved 2.02 Å; less sure, for a rearranged joined cell and a rearranged bare slab)"], "bonding": "shortest distance across 2.76 Å (Cd–S, the film's atom first); contacts within 1.17 times their covalent radii and 0.7 Å of both atoms' shortest: Cd–S 2.6 per nm² at 2.76–2.81 Å, Se–Nd 2.6 per nm² at 3.67–3.69 Å", "structure": {"cell_A": [[3.932, 7.864, 0.0], [-7.864, 3.932, 0.0], [0.0, 0.0, 57.6]], "symbols": "S Nd F F Nd S S Nd F F Nd S S Nd F F Nd S S Nd F F Nd S S Nd F F Nd S S Nd F F Nd S S Nd F F Nd S S Nd F F Nd S S Nd F F Nd S S Nd F F Nd S S Nd F F Nd S S Nd F F Nd S S Nd F F Nd S S Nd F F Nd S S Nd F F Nd S Cd Se Se Cd Cd Se Se Cd Cd Se Se Cd Cd Se Se Cd Cd Se Se Cd Cd Se Se Cd Cd Se Se Cd Cd Se Se Cd Cd Se Se Cd Cd Se Se Cd Cd Se Se Cd Cd Se Se Cd Cd Se Se Cd Cd Se Se Cd Cd Se Se Cd Cd Se Se Cd", "substrate_atoms": 90, "positions_from_the_learned_potential_A": [[-1.96, 3.93, 7.24], [-3.93, 5.89, 8.2], [-3.93, 3.93, 9.86], [-1.96, 5.89, 9.86], [-1.97, 3.93, 11.5], [-3.93, 5.9, 12.39], [-1.97, 3.93, 14.45], [-3.93, 5.9, 15.3], [-3.93, 3.93, 16.87], [-1.97, 5.9, 16.87], [-1.97, 3.93, 18.44], [-3.93, 5.9, 19.29], [-1.97, 3.93, 21.34], [-3.93, 5.9, 22.24], [-3.94, 3.96, 23.91], [-1.98, 5.89, 23.89], [-2.0, 3.96, 25.57], [-3.97, 5.98, 26.52], [-1.96, 7.86, 7.24], [-3.93, 9.82, 8.2], [-3.93, 7.86, 9.86], [-1.96, 9.83, 9.86], [-1.97, 7.86, 11.5], [-3.93, 9.83, 12.39], [-1.97, 7.86, 14.45], [-3.93, 9.83, 15.3], [-3.93, 7.86, 16.87], [-1.97, 9.83, 16.87], [-1.97, 7.86, 18.44], [-3.93, 9.83, 19.29], [-1.97, 7.86, 21.34], [-3.92, 9.83, 22.23], [-3.92, 7.87, 23.89], [-1.96, 9.84, 23.88], [-1.92, 7.84, 25.55], [-3.85, 9.85, 26.45], [-5.89, 3.93, 7.24], [0.01, 1.96, 8.2], [-3.93, 11.79, 9.86], [-5.89, 5.89, 9.86], [-5.9, 3.93, 11.5], [0.0, 1.97, 12.39], [-5.9, 3.93, 14.45], [0.0, 1.97, 15.3], [0.0, 0.0, 16.87], [-5.9, 5.9, 16.87], [-5.9, 3.93, 18.44], [0.0, 1.97, 19.29], [-5.9, 3.93, 21.34], [-0.01, 1.96, 22.24], [-7.85, 3.93, 23.92], [-5.91, 5.9, 23.91], [-5.86, 3.95, 25.57], [-0.07, 1.99, 26.4], [-5.89, 7.86, 7.24], [0.01, 5.89, 8.2], [0.01, 3.93, 9.86], [1.97, 5.89, 9.86], [-5.9, 7.86, 11.5], [0.0, 5.9, 12.39], [1.97, 3.93, 14.45], [0.0, 5.9, 15.3], [0.0, 3.93, 16.87], [1.97, 5.9, 16.87], [1.97, 3.93, 18.44], [0.0, 5.9, 19.29], [1.97, 3.93, 21.34], [-0.0, 5.89, 22.23], [-0.0, 3.92, 23.87], [2.0, 5.89, 23.88], [-5.89, 7.87, 25.5], [0.04, 5.84, 26.42], [1.97, 7.86, 7.24], [0.01, 9.82, 8.2], [0.01, 7.86, 9.86], [-1.96, 1.96, 9.86], [1.97, 7.86, 11.5], [-3.93, 1.97, 12.39], [1.97, 7.86, 14.45], [-3.93, 1.97, 15.3], [0.0, 7.86, 16.87], [-1.97, 1.97, 16.87], [1.97, 7.86, 18.44], [-3.93, 1.97, 19.29], [1.97, 7.86, 21.34], [-3.93, 1.97, 22.24], [0.01, 7.84, 23.87], [-1.98, 1.97, 23.87], [1.94, 7.86, 25.49], [0.0, 9.8, 26.39], [-4.97, 4.55, 50.36], [2.02, 8.71, 50.27], [-0.17, 4.33, 50.27], [-5.97, 7.49, 48.75], [-2.03, 5.53, 48.75], [-3.02, 3.57, 47.24], [-6.93, 5.52, 47.24], [0.92, 6.51, 45.76], [-1.05, 2.58, 45.76], [1.9, 8.48, 44.27], [-0.06, 4.55, 44.27], [-0.06, 9.46, 42.78], [-2.03, 5.53, 42.78], [-3.01, 3.56, 41.29], [-6.95, 5.53, 41.29], [-4.98, 4.55, 39.8], [-1.05, 2.58, 39.8], [1.9, 8.48, 38.31], [-0.06, 4.55, 38.31], [-5.96, 7.49, 36.82], [-2.03, 5.53, 36.82], [-3.01, 3.56, 35.33], [-6.95, 5.53, 35.33], [-4.98, 4.55, 33.84], [-1.05, 2.58, 33.84], [1.79, 8.56, 32.35], [-0.11, 4.55, 32.39], [-0.06, 9.61, 30.67], [-4.08, 11.37, 31.02], [-2.8, 3.67, 29.18], [-6.42, 5.14, 29.61], [-0.65, 2.42, 29.01], [0.93, 6.52, 50.36], [-3.88, 6.74, 50.27], [-2.14, 10.22, 50.27], [-0.07, 9.46, 48.75], [-3.99, 11.43, 48.75], [-4.99, 9.47, 47.24], [-1.04, 7.49, 47.24], [-4.98, 4.55, 45.76], [-3.01, 8.48, 45.76], [-4.0, 6.51, 44.27], [-2.03, 10.44, 44.27], [-5.96, 7.49, 42.78], [-4.0, 11.43, 42.78], [-4.98, 9.46, 41.29], [-1.05, 7.49, 41.29], [0.92, 6.51, 39.8], [-3.01, 8.48, 39.8], [-4.0, 6.51, 38.31], [-2.03, 10.44, 38.31], [-0.06, 9.46, 36.82], [-4.0, 11.43, 36.82], [-4.98, 9.46, 35.33], [-1.05, 7.49, 35.33], [0.92, 6.51, 33.84], [-3.01, 8.48, 33.84], [-3.88, 6.47, 32.39], [-1.99, 10.41, 32.37], [-5.94, 7.39, 31.04], [-1.92, 5.65, 30.73], [2.25, 5.7, 29.64], [-1.16, 7.69, 29.15], [-3.41, 8.74, 28.93]], "relaxed_positions_A": [[-1.96, 3.93, 7.24], [-3.93, 5.89, 8.2], [-3.93, 3.93, 9.86], [-1.96, 5.89, 9.86], [-1.97, 3.93, 11.5], [-3.93, 5.9, 12.39], [-1.97, 3.93, 14.45], [-3.93, 5.9, 15.3], [-3.93, 3.93, 16.87], [-1.97, 5.9, 16.87], [-1.97, 3.93, 18.44], [-3.93, 5.9, 19.29], [-1.97, 3.93, 21.34], [-3.93, 5.9, 22.2], [-3.93, 3.96, 23.79], [-1.98, 5.89, 23.8], [-2.01, 3.96, 25.43], [-3.98, 5.96, 26.32], [-1.96, 7.86, 7.24], [-3.93, 9.82, 8.2], [-3.93, 7.86, 9.86], [-1.96, 9.83, 9.86], [-1.97, 7.86, 11.5], [-3.93, 9.83, 12.39], [-1.97, 7.86, 14.45], [-3.93, 9.83, 15.3], [-3.93, 7.86, 16.87], [-1.97, 9.83, 16.87], [-1.97, 7.86, 18.44], [-3.93, 9.83, 19.29], [-1.97, 7.86, 21.34], [-3.92, 9.83, 22.2], [-3.92, 7.87, 23.78], [-1.96, 9.83, 23.77], [-1.93, 7.83, 25.41], [-3.86, 9.83, 26.27], [-5.89, 3.93, 7.24], [0.01, 1.96, 8.2], [-3.93, 11.79, 9.86], [-5.89, 5.89, 9.86], [-5.9, 3.93, 11.5], [0.0, 1.97, 12.39], [-5.9, 3.93, 14.45], [0.0, 1.97, 15.3], [0.0, 0.0, 16.87], [-5.9, 5.9, 16.87], [-5.9, 3.93, 18.44], [0.0, 1.97, 19.29], [-5.9, 3.93, 21.34], [-0.01, 1.97, 22.2], [-7.86, 3.93, 23.8], [-5.91, 5.89, 23.79], [-5.87, 3.93, 25.36], [-0.06, 1.97, 26.24], [-5.89, 7.86, 7.24], [0.01, 5.89, 8.2], [0.01, 3.93, 9.86], [1.97, 5.89, 9.86], [-5.9, 7.86, 11.5], [0.0, 5.9, 12.39], [1.97, 3.93, 14.45], [0.0, 5.9, 15.3], [0.0, 3.93, 16.87], [1.97, 5.9, 16.87], [1.97, 3.93, 18.44], [0.0, 5.9, 19.29], [1.97, 3.93, 21.34], [-0.01, 5.89, 22.2], [-0.01, 3.91, 23.76], [2.0, 5.9, 23.77], [-5.89, 7.86, 25.3], [0.05, 5.84, 26.24], [1.97, 7.86, 7.24], [0.01, 9.82, 8.2], [0.01, 7.86, 9.86], [-1.96, 1.96, 9.86], [1.97, 7.86, 11.5], [-3.93, 1.97, 12.39], [1.97, 7.86, 14.45], [-3.93, 1.97, 15.3], [0.0, 7.86, 16.87], [-1.97, 1.97, 16.87], [1.97, 7.86, 18.44], [-3.93, 1.97, 19.29], [1.97, 7.86, 21.34], [-3.93, 1.97, 22.21], [-0.0, 7.83, 23.76], [-1.98, 1.97, 23.76], [1.94, 7.86, 25.31], [-0.0, 9.8, 26.21], [-4.98, 4.57, 50.27], [2.01, 8.72, 50.18], [-0.18, 4.34, 50.19], [-5.97, 7.51, 48.67], [-2.03, 5.54, 48.67], [-3.03, 3.59, 47.16], [-6.94, 5.54, 47.15], [0.91, 6.53, 45.68], [-1.05, 2.6, 45.68], [1.9, 8.49, 44.19], [-0.07, 4.56, 44.19], [-0.07, 9.48, 42.7], [-2.04, 5.54, 42.7], [-3.02, 3.58, 41.21], [-6.95, 5.54, 41.21], [-4.99, 4.56, 39.72], [-1.05, 2.6, 39.72], [1.9, 8.49, 38.23], [-0.07, 4.56, 38.23], [-5.97, 7.51, 36.74], [-2.04, 5.54, 36.74], [-3.02, 3.58, 35.25], [-6.95, 5.54, 35.25], [-4.99, 4.56, 33.76], [-1.05, 2.6, 33.76], [1.77, 8.58, 32.26], [-0.14, 4.58, 32.29], [-0.05, 9.61, 30.55], [-4.07, 11.39, 30.98], [-2.79, 3.69, 29.03], [-6.42, 5.18, 29.57], [-0.62, 2.45, 28.91], [0.92, 6.53, 50.27], [-3.89, 6.76, 50.18], [-2.15, 10.24, 50.19], [-0.07, 9.48, 48.67], [-4.0, 11.44, 48.67], [-5.0, 9.48, 47.16], [-1.04, 7.5, 47.15], [-4.99, 4.56, 45.68], [-3.02, 8.49, 45.68], [-4.0, 6.53, 44.19], [-2.04, 10.46, 44.19], [-5.97, 7.51, 42.7], [-4.0, 11.44, 42.7], [-4.99, 9.48, 41.21], [-1.05, 7.51, 41.21], [0.91, 6.53, 39.72], [-3.02, 8.49, 39.72], [-4.0, 6.53, 38.23], [-2.04, 10.46, 38.23], [-0.07, 9.48, 36.74], [-4.0, 11.44, 36.74], [-4.99, 9.48, 35.25], [-1.05, 7.51, 35.25], [0.91, 6.53, 33.76], [-3.02, 8.49, 33.76], [-3.87, 6.49, 32.3], [-1.96, 10.41, 32.28], [-5.95, 7.43, 30.99], [-1.95, 5.66, 30.62], [2.26, 5.74, 29.57], [-1.17, 7.69, 29.0], [-3.4, 8.81, 28.84]], "largest_force_eV_per_A": 0.041}, "notes_on_the_results": {"warnings": ["CdSe's bare levels, and so the dipole, are those of its partly filled plane, and may be far from a real surface's. So may the line-up, where the crystals hardly bond.", "Alone, the slab of CdSe has rearranged, moving an atom of Cd by 1.3 Å, much as in the joined cell. Its bare levels are that slab's, and the work is measured against it."]}, "run_times": ["structure search with the learned potential PET-MAD and D3 (154 atoms): 265 s on 16 vCPUs (AMD EPYC).", "r²SCAN+rVV10 potentials and edges of a bulk crystal in our DFT code, 2 runs (2 to 6 atoms): 4 to 6 s each on 16 vCPUs (AMD EPYC, Intel Xeon).", "HSE06 band edges of a bulk crystal in our DFT code (6 atoms): 16 s on 16 vCPUs (AMD EPYC).", "HSE06 band edges of a bulk crystal in our DFT code (2 atoms): 11 s on 16 vCPUs (Intel Xeon).", "r²SCAN+rVV10 relaxation of a slab in our DFT code, 5 runs (64 to 154 atoms): 50 to 488 s each on 16 vCPUs (AMD EPYC).", "r²SCAN+rVV10 single point of a slab in our DFT code, 2 runs (154 atoms): 363 to 495 s each on 60 vCPUs (Intel Xeon).", "r²SCAN+rVV10 single point of a slab in our DFT code, 3 runs (64 to 90 atoms): 38 to 183 s each on 16 vCPUs (AMD EPYC)."]}